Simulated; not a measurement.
{"property": "nucleation of a metal on a surface: a small cluster, flat against heaped", "metal": "Pd", "atoms": 3, "substrate": "bare β-Mo₂N(001)", "series": ["Pd clusters on bare β-Mo₂N(001), by the number of atoms", "Clusters of 3 atoms on bare β-Mo₂N(001), by the metal", "Clusters of 3 Pd atoms, by the substrate"], "slab": "The slab was cut from the bulk crystal, with 4 atomic layers. The lowest 2 are held at the bulk's places. Its cell has 96 atoms. In r²SCAN+rVV10 this slab is slightly lower with weak magnetic moments, which may be an artefact of the functional.", "method": "Plane-wave PAW DFT, with a dipole correction, a 3×3 k-mesh and 0.15 eV of Gaussian smearing, from which the energies are extrapolated to none. PBEsol (cutoff 510 eV) chose the structures. r²SCAN+rVV10 (510 eV) and RPBE (510 eV) relaxed those again wherever they give a value, with no wider search. All are on r²SCAN+rVV10's lattice. In the DFT code each final energy had a search for lower electronic states with collinear spins, which doesn't try every magnetic order. There is no spin–orbit, zero-point or thermal term, and no vibrations were calculated. The free atom is in each method's lowest state, which needn't be the real atom's.", "search": "The learned potentials PET-MAD-S v1.6.0 and PET-OMat-S v1.0.0 (with D3) and a third one relaxed 370 random, grown and altered starts, and any that split or came within 4.3 Å of its periodic image was dropped. PBEsol at 450 eV on a 2×2 k-mesh shifted off Γ began to relax 11 of their low structures, and went on with 6, of which 1 had the full settings. A potential also chose some of the relaxations' steps, but every structure here ends on DFT's own forces (at most 0.06 eV/Å, or 0.08 in the other relaxed methods).", "definitions": "A cluster is heaped if an atom sits on top of others, or stands over 1.2 Å above one and clearly further from the slab, so an upright one counts. Any other is called flat, and can be tilted, puckered or even three-dimensional. Either may be a saddle. One under which a bond of the slab has parted counts apart, as reacted. Reactions, alloying and defects weren't searched for. But for their difference, the energies are of the lower of flat and heaped, and a positive binding is a gain.", "known_errors": "This method missed our own marks against measurements. In r²SCAN+rVV10, dimers' binding on metals had a median error of 47% (0.09 eV; always guessing the measured median gives 34%), too strong in 6 of 14, with the right sign in 10 of 11 changes over 0.1 eV. Lone atoms' binding, nearly all on metals, had a median error of 26% (0.53 eV; always guessing the measured median gives 15%), too strong in 21 of 26, with the right sign in 48 of 62 changes over 0.1 eV. Whether the flat cluster of six is the lower gave the observed wetting in 50 of 59 pairs, and wrongly said 'wets' in 9 and 'does not wet' in 0, while guessing that metals alone are wetted gets 50. No nitride, silica or passivated face was among these. A search of twice the effort from another seed, on 25 random pairs of this sort, ended over 0.1 eV lower for 8 of 129 structures and as much higher for 1 (by at most 1.2 eV, or 11% of that one's binding against free atoms). It found 6 forms that the first hadn't, and missed 3. With a denser mesh (and a metal one layer thicker) or a wider sheet, the binding per atom of 12 clusters of four against free atoms moved by at most 0.09 eV (2%). Heaped less flat moved by at most 0.11 eV (10% of its mean size), but for one case whose new search missed the lowest heap, by 2.0 eV.", "doubts": ["Bulk Pd is magnetic in r²SCAN+rVV10 and RPBE, which the real metal isn't.", "Some of these results are doubtful; see the notes after them."], "energies_eV": {"binding per atom, against lone adatoms": {"PBEsol": -0.19, "r²SCAN+rVV10": -0.17, "RPBE": -0.25}, "binding of the last atom, against a lone adatom": {"PBEsol": 0.34}, "energy per atom over the bulk metal": {"PBEsol": 0.17, "r²SCAN+rVV10": 0.22, "RPBE": 0.01}, "binding per atom, against free atoms": {"PBEsol": 4.28, "r²SCAN+rVV10": 4.22, "RPBE": 3.08}}, "agreement_on_the_sign": {"binding per atom, against lone adatoms": "all 3 methods agree"}, "forms_not_found": {"heaped": "Of the heaped structures that PBEsol followed, 2 became flat."}, "structures_in_PBEsol": {"surface_cell_ang": [[12.01, 0.0], [0.0, 12.01]], "flat": {"shape": "planar", "raised_atoms": 0, "distances_between_neighbours_ang": [2.72, 2.72], "each_atom's_nearest_in_the_slab_ang": ["N 2.06", "Mo 2.68, Mo 2.70, Mo 2.73, Mo 2.76", "Mo 2.68, Mo 2.70, Mo 2.72, Mo 2.77"], "heights_over_the_clean_slab's_highest_atom_but_H_ang": [1.81, 1.45, 1.45], "largest_move_of_a_slab_atom_but_H_ang": 0.21, "bader_charge_e": -1.12, "atoms'_Hirshfeld_moments_muB": [0.0, 0.0, 0.0], "moment_of_the_cell_muB": 0.0, "work_function_eV": 4.18, "binding_within_the_cluster_lifted_off_and_frozen_eV": 2.82, "binding_of_that_frozen_cluster_to_the_slab_eV": 10.01, "distance_to_its_periodic_image_ang": 9.3, "atoms_from_its_middle_ang": ["Pd 0.79 -0.80 0.24", "Pd -1.88 -1.08 -0.12", "Pd 1.09 1.88 -0.12"], "nearest_slab_atoms_ang": ["N 1.16 -1.15 -1.76", "Mo 2.62 0.49 -1.82", "Mo -0.49 -2.61 -1.82", "Mo -3.36 0.38 -1.84", "Mo -0.36 3.37 -1.84", "Mo -0.42 0.43 -1.86", "Mo -3.39 -2.55 -1.91", "Mo 2.56 3.40 -1.91", "Mo 2.60 -2.59 -1.95", "N -1.93 -4.13 -1.56", "N 4.14 1.94 -1.56", "N -1.95 1.96 -1.62", "N -4.94 -1.08 -1.60"]}}, "lone_adatom": {"binding_against_the_free_atom_eV": {"PBEsol": 4.47, "r²SCAN+rVV10": 4.39, "RPBE": 3.34}, "in_PBEsol": {"each_atom's_nearest_in_the_slab_ang": ["Mo 2.69, Mo 2.69, Mo 2.75, Mo 2.75"], "heights_over_the_clean_slab's_highest_atom_but_H_ang": [1.45], "largest_move_of_a_slab_atom_but_H_ang": 0.06, "bader_charge_e": -0.52, "atoms'_Hirshfeld_moments_muB": [0.0], "moment_of_the_cell_muB": 0.0, "work_function_eV": 3.97}}, "free_atom's_unpaired_electrons": {"PBEsol": 0.0, "r²SCAN+rVV10": 0.0, "RPBE": 0.0}, "bulk_metal_cohesive_energy_eV": {"PBEsol": 4.44, "r²SCAN+rVV10": 4.44, "RPBE": 3.09}, "clean_slab_in_PBEsol": {"work_function_eV": 3.91}, "other_runs": "Those of the lone adatom, the clean slab and the other references are in this pair's record of two atoms, and each smaller cluster's in its own.", "notes_on_the_results": {"doubts": ["With 2 Pd a reacted structure lies lower in PBEsol, so the intact ones that the energies use are only metastable.", "The clean slab is magnetic in r²SCAN+rVV10, which may be an artefact, and the energies there include whatever of that magnetism the metal quenches."]}, "run_times": ["relaxations with a learned potential, and not DFT, 3 runs (99 atoms): 2 to 8 s each on one shared H100.", "search for a cluster's structures on the learned potential PET-MAD-S v1.6.0 (99 atoms): 717 s on 8 vCPUs (AMD EPYC).", "search for a cluster's structures on the learned potential PET-OMat-S v1.0.0 (99 atoms): 532 s on 8 vCPUs (AMD EPYC).", "PBEsol points of a first look at a cluster, in the DFT code, 4 runs (99 atoms): 81 to 128 s each on 8 vCPUs (AMD EPYC, Intel Xeon).", "PBEsol points of a first look at a cluster (first steps chosen on PET-MAD-S v1.6.0, corrected to them), in the DFT code, 2 runs (99 atoms): 129 to 196 s each on 8 vCPUs (AMD EPYC, AMD EPYC 9755).", "PBEsol points of a first look at a cluster (first steps chosen on PET-OMat-S v1.0.0, corrected to them), in the DFT code, 5 runs (99 atoms): 101 to 344 s each on 8 vCPUs (AMD EPYC, AMD EPYC 9755, Intel Xeon).", "PBEsol points that relax a cluster (first steps chosen on PET-OMat-S v1.0.0, corrected to them), in the DFT code, 5 runs (99 atoms): 138 to 797 s each on 8 vCPUs (AMD EPYC).", "PBEsol points that relax a cluster, in the DFT code (99 atoms): 86 s on 8 vCPUs (AMD EPYC).", "PBEsol points that relax a cluster, with the search for lower states (first steps chosen on PET-OMat-S v1.0.0, corrected to them), in the DFT code (99 atoms): 935 s on 32 vCPUs (AMD EPYC).", "r²SCAN+rVV10 points that relax a cluster, with the search for lower states (first steps chosen on PET-OMat-S v1.0.0, corrected to them), in the DFT code (99 atoms): 1,482 s on 32 vCPUs (AMD EPYC).", "RPBE points that relax a cluster, with the search for lower states (first steps chosen on PET-OMat-S v1.0.0, corrected to them), in the DFT code (99 atoms): 548 s on 32 vCPUs (AMD EPYC).", "PBEsol single points of a cluster lifted off its slab, with the search for lower states, in the DFT code (3 atoms): 131 s on 8 vCPUs (Intel Xeon)."]}